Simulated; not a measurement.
{"material": "F-43m InAs(100) on Pnma Ba₅P₄(010)", "family": "junctions of semiconductors and insulators", "design": {"substrate": "Ba5P4", "film": "InAs", "fit": 1}, "method": "Our DFT code. r²SCAN+rVV10 with PAW at 480 eV and a dipole correction, on two stoichiometric slabs that meet at one interface, in vacuum. A metal's slab is about 12 Å thick, and another's about 18 to 22 Å, or less in the densest crystals. The learned potential PET-MAD, with D3, thins the strained film, relaxes each slab's far face, and searches the placings of a few stored endings. It moves a magnetic metal, and some other magnets, only as a whole, and those thin as a usual metal does. For up to three pairs of endings, DFT then relaxes up to 6 Å on each side of the interface, with the rest of the film rigid, and the same atoms of each slab alone. The values are those of the pair with the highest work of separation less the cost of its two cuts, which is the potential's less what the bare slabs gain in DFT. Band edges are the unstrained bulk crystals' in HSE06, plus spin–orbit shifts from r²SCAN in VASP where an element is as heavy as Cu (in a magnet, only with Se, Br, Te or I). They are lined up by the atoms' potentials in each slab's middle, and followed to the interface along any field there. Where a metal's carriers enter r²SCAN's own bands, they are read just behind the relaxed atoms. The crystals were relaxed once beforehand in VASP's r²SCAN+rVV10, and PET-MAD ranked their faces.", "check_against_measurements": {"summary": "The valence offsets were compared with published measurements on 103 pairs, whatever face was measured, and the conduction offsets on 40, many of them derived from measured gaps. They were 0.91 and 0.93 eV off (root mean square). Half of the valence offsets were within 0.38 eV, but 19 missed by over 1 eV, and the worst by 3.9 eV. Sorted afterwards, those with a face that is said to be made neutral by a partly filled plane, or with a warning of a field, did no better than predicting no change, and those with a gap of over 6 eV were about 1.2 eV off. The work and the dipole are unchecked. About a fifth of the library was added after this comparison: most of its magnets, ordered alloys and semimetals, every crystal of over 24 atoms, and those with Pr, Nd or a noble gas.", "properties": {"valence offset": {"bar": "missed, with a mean error in a change of 0.92 eV, against a bar of 0.35 and 1.76 for predicting no change", "least_change_taken_as_resolved": "0.95 eV"}, "conduction offset": {"bar": "missed, with a mean error in a change of 0.70 eV, against a bar of 0.35 and 1.42 for predicting no change", "least_change_taken_as_resolved": "0.95 eV"}}}, "known_limit": "Our DFT code often warns that a k-mesh, which is shifted off Γ, lacks the crystal's symmetry. For 107 bulk crystals with that warning, the HSE06 gaps were within 0.1 eV of VASP's. Its effect on the slabs is untested.", "no_result": "The band edges of bulk Ba₅P₄ couldn't be calculated, so no DFT was run on the interface. The electrons did not reach self-consistency.", "run_times": ["r²SCAN+rVV10 potentials and edges of a bulk crystal in our DFT code, 2 runs (2 to 36 atoms): 4 to 35 s each on 16 vCPUs (AMD EPYC, Intel Xeon).", "HSE06 band edges of a bulk crystal in our DFT code (36 atoms): 22 s on 60 vCPUs (AMD EPYC).", "HSE06 band edges of a bulk crystal in our DFT code (2 atoms): 6 s on 16 vCPUs (AMD EPYC).", "structure search with the learned potential PET-MAD and D3 (118 atoms): 319 s on 16 vCPUs (AMD EPYC)."]}